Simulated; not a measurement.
{"series": "Local modes of B_Mg–B_Mg in rock-salt MgO, by charge", "what_changes": "the charge", "about": "These values are gathered from the members' own records, and the series may have further members that aren't given here. A pair of members is compared in the methods that have both. The methods disagree on it if two put it in opposite orders, each by more than any stated margin, and it's otherwise too close to tell if one is within that margin. Signs are counted likewise. A percentage is null where the mean size is within the margin. Agreement between methods doesn't show that they're right.", "quantities": [{"quantity": "the harmonic wavenumber of the highest local vibrational mode of the defect's light atoms and their neighbours, in cm⁻¹", "methods_and_checks": ["Plane-wave PAW DFT in VASP, by finite displacements, in cells of 64 to 224 sites. Each method relaxes the defect itself, on one fixed lattice. A mode counts as local only outside the host's phonon bands, so a defect with none may still vibrate faster than one whose mode lies in a gap between them. Another method's value is for the mode that is highest in r²SCAN, though it may not be that method's own highest. It's r²SCAN's value times their ratio, which may be from a smaller cell or fewer k-points. A small v is a vacancy. For modes of heavier atoms, r²SCAN passed a check against 45 measured lines in semiconductors, with none in an oxide. It found no mode for one. Its harmonic values of the rest were 2.0% off on average and 9% at worst, and its changes between defects in one host were 8% off, with the right sign in 269 of the 270 that were over 3%. HSE06 was about 2% off, and PBEsol and RPBE 3 to 4% too low."], "members": [{"member": "-1", "note": "In r²SCAN it lies 103% above the host's phonon bands. The light atom with the largest share is B (47%), which is nearest to O at 1.45 Å and O at 1.51 Å.", "r²SCAN": 1429.0, "HSE06": 1447.0, "PBEsol": 1399.0, "RPBE": 1413.0}, {"member": "0", "note": "In r²SCAN it lies 91% above the host's phonon bands. The light atom with the largest share is B (48%), which is nearest to O at 1.49 Å and O at 1.60 Å. Its form may be metastable in r²SCAN.", "r²SCAN": 1344.0, "HSE06": 1348.0, "PBEsol": 1306.0, "RPBE": 1323.0}, {"member": "+2", "note": "In r²SCAN it lies 73% above the host's phonon bands. The light atom with the largest share is B (42%), which is nearest to O at 1.38 Å and O at 1.41 Å.", "r²SCAN": 1217.0, "HSE06": 1247.0, "PBEsol": 1202.0, "RPBE": 1192.0}], "agreement": {"margin": 10.0, "all methods": {"on_each_member's_sign": {"agree": 3, "disagree": 0}, "on_each_pair's_order": {"agree": 3, "disagree": 0}}, "HSE06 against r²SCAN": {"on_each_member's_sign": {"agree": 3, "disagree": 0}, "on_each_pair's_order": {"agree": 3, "disagree": 0}, "mean_difference": 17.3, "mean_absolute_difference_as_percent_of_the_mean_size": 1.3, "mean_absolute_difference_in_changes_between_members_as_percent_of_their_mean_size": 12.3}, "PBEsol against r²SCAN": {"on_each_member's_sign": {"agree": 3, "disagree": 0}, "on_each_pair's_order": {"agree": 3, "disagree": 0}, "mean_difference": -27.7, "mean_absolute_difference_as_percent_of_the_mean_size": 2.1, "mean_absolute_difference_in_changes_between_members_as_percent_of_their_mean_size": 10.8}, "RPBE against r²SCAN": {"on_each_member's_sign": {"agree": 3, "disagree": 0}, "on_each_pair's_order": {"agree": 3, "disagree": 0}, "mean_difference": -20.7, "mean_absolute_difference_as_percent_of_the_mean_size": 1.6, "mean_absolute_difference_in_changes_between_members_as_percent_of_their_mean_size": 4.2}}}]}